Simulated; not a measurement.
{"material": "P4₂/mnm TiO₂(100) on P6₃mc MgTe(10-10)", "family": "junctions of semiconductors and insulators", "design": {"substrate": "MgTe", "film": "TiO2", "fit": 1}, "method": "One abrupt interface between two stoichiometric slabs in vacuum, at 0 K, with the film strained to the substrate. Indices are on the axes of each space group's standard setting. Each crystal was relaxed beforehand in r²SCAN+rVV10 in VASP. The learned potential PET-MAD ranked its faces and endings, and with D3 chose the arrangement, and but for magnetic metals and some other magnets set the film's thinning and inner displacements and each slab's far face, which DFT holds as they are. r²SCAN+rVV10 in our DFT code (PAW, 480 eV, dipole correction) relaxed up to 6 Å on each side of the interface, and the same atoms of each slab alone, for up to three pairs of endings. The values are those of the pair with the highest work of separation less the cost of its two cuts, which is the potential's less what the bare slabs gain in DFT. Band edges are those of the unstrained bulk crystals in HSE06, plus any spin–orbit shift from r²SCAN in VASP, lined up by the atoms' potentials in each slab's middle, and followed to the interface along any field there.", "check_against_measurements": {"summary": "The valence offsets were compared with published measurements on 103 pairs, whatever face was measured, and the conduction offsets on 40, many of them derived from measured gaps. They were 0.91 and 0.93 eV off (root mean square). Half of the valence offsets were within 0.38 eV, but 19 missed by over 1 eV, and the worst by 3.9 eV. Sorted afterwards, those with a face that is said to be made neutral by a partly filled plane, or with a warning of a field, did no better than predicting no change, and those with a gap of over 6 eV were about 1.2 eV off. The work and the dipole are unchecked. About a fifth of the library was added after this comparison: most of its magnets, ordered alloys and semimetals, every crystal of over 24 atoms, and those with Pr, Nd or a noble gas.", "properties": {"valence offset": {"bar": "missed, with a mean error in a change of 0.92 eV, against a bar of 0.35 and 1.76 for predicting no change", "least_change_taken_as_resolved": "0.95 eV"}, "conduction offset": {"bar": "missed, with a mean error in a change of 0.70 eV, against a bar of 0.35 and 1.42 for predicting no change", "least_change_taken_as_resolved": "0.95 eV"}}}, "warnings": ["Nothing tests how far the two crystals would react in time, or whether this interface could be grown. Other faces, endings or oxygen contents can give very different values."], "substrate": {"formula": "MgTe", "space_group": "P6_3mc", "lattice_lengths_A": [4.554, 4.554, 7.436], "face": "(10-10)", "cells_in_the_ending": 1, "outer_planes_before_relaxing": "MgTe, MgTe at 1.3 Å", "on_the_relaxed_bare_face": "each element's outermost atom lies at a depth of 0.0 Å for Te and 0.9 Å for Mg", "hse06_gap_eV": 3.11, "r2scan_rvv10_gap_without_spin_orbit_coupling_eV": 3.15, "spin_orbit_coupling_included": true, "bare_ionisation_energy_eV": 6.28, "bare_electron_affinity_eV": 3.17}, "film": {"formula": "TiO2", "space_group": "P4_2/mnm", "lattice_lengths_A": [4.587, 4.587, 2.957], "face": "(100)", "cells_in_the_ending": 1, "outer_planes_before_relaxing": "O, Ti at 0.9 Å, O at 1.8 Å, O at 2.3 Å", "on_the_relaxed_bare_face": "each element's outermost atom lies at a depth of 0.0 Å for O and 1.0 Å for Ti", "note": "The lattice lengths are the unstrained crystal's, and the bare levels the strained film's.", "hse06_gap_eV": 3.37, "r2scan_rvv10_gap_without_spin_orbit_coupling_eV": 2.21, "spin_orbit_coupling_included": false, "bare_ionisation_energy_eV": 8.36, "bare_electron_affinity_eV": 4.98}, "fit": "5 cells of TiO₂(100) on 2 of MgTe(10-10), with [010] along [1-210], in 67.7 Å² and 160 atoms; the film is strained by +0.6% and −0.7% in the plane and +0.2% along its normal", "values": {"valence_offset_eV": -2.39, "conduction_offset_eV": -2.13, "work_of_separation_J_per_m2": 0.49, "shortest_distance_across_A": 1.99, "interface_dipole_eV": -0.31, "alignment": "staggered (type II), with the lower conduction edge in TiO₂ and the higher valence edge in MgTe"}, "standard_errors": {}, "definitions": {"valence_offset_eV": "The film's valence edge less the substrate's.", "conduction_offset_eV": "The film's conduction edge less the substrate's.", "work_of_separation_J_per_m2": "The energy to part the interface into two relaxed slabs, with the film still strained.", "shortest_distance_across_A": "The shortest distance between an atom of the substrate and one of the film.", "interface_dipole_eV": "How far joining raises the film's levels against the substrate's, from where a common vacuum level puts them."}, "search": ["the learned potential PET-MAD, with D3's dispersion, relaxed 32 placings, and has a work of separation of 0.67 J/m² for this one", "MgTe ends, before relaxing and in one cell of its face, in MgTe, MgTe at 1.3 Å", "TiO₂ ends, before relaxing and in one cell of its face, in O, Ti at 0.9 Å, O at 1.8 Å, O at 2.3 Å"], "other_endings": [], "bonding": "shortest distance across 1.99 Å (O–Mg, the film's atom first); contacts within 1.17 times their covalent radii and 0.7 Å of both atoms' shortest: O–Mg 4.4 per nm² at 1.99–2.15 Å, Ti–Te 4.4 per nm² at 2.85–3.43 Å", "structure": {"cell_A": [[4.554, 0.0, 0.0], [0.0, 14.872, 0.0], [0.0, 0.0, 50.4]], "symbols": "Mg Te Mg Te Mg Te Mg Te Mg Te Mg Te Mg Te Mg Te Mg Te Mg Te Mg Te Mg Te Mg Te Mg Te Mg Te Mg Te Mg Te Mg Te Mg Te Mg Te O Ti O O Ti O O Ti O O Ti O O Ti O O Ti O O Ti O O Ti O O Ti O O Ti O O Ti O O Ti O O Ti O O Ti O O Ti O O Ti O O Ti O O Ti O O Ti O O Ti O O Ti O O Ti O O Ti O O Ti O O Ti O O Ti O O Ti O O Ti O O Ti O O Ti O O Ti O O Ti O O Ti O O Ti O O Ti O O Ti O O Ti O O Ti O O Ti O O Ti O", "substrate_atoms": 40, "positions_from_the_learned_potential_A": [[0.0, 14.38, 7.51], [4.55, 4.42, 6.65], [2.28, 3.75, 8.08], [2.28, 0.88, 8.21], [2.28, 14.86, 10.87], [2.28, 4.64, 10.78], [0.0, 3.74, 12.13], [0.0, 0.95, 12.13], [4.55, 0.02, 14.76], [4.55, 4.66, 14.76], [2.28, 3.74, 16.07], [2.28, 0.95, 16.07], [2.28, 0.02, 18.7], [2.28, 4.66, 18.7], [4.54, 3.71, 20.09], [0.03, 0.92, 20.03], [0.35, 0.02, 22.76], [3.91, 4.75, 22.57], [1.35, 3.83, 24.15], [2.66, 1.18, 23.82], [0.0, 6.94, 7.51], [4.55, 11.86, 6.65], [2.28, 11.19, 8.08], [2.28, 8.32, 8.21], [2.28, 7.42, 10.87], [2.28, 12.07, 10.78], [0.0, 11.17, 12.13], [0.0, 8.38, 12.13], [4.55, 7.46, 14.76], [4.55, 12.1, 14.76], [2.28, 11.17, 16.07], [2.28, 8.38, 16.07], [2.28, 7.46, 18.7], [2.28, 12.1, 18.7], [4.54, 11.19, 20.03], [0.02, 8.41, 19.93], [0.28, 7.39, 22.54], [4.27, 12.15, 22.59], [1.92, 11.01, 23.78], [2.58, 8.31, 23.8], [3.29, 3.93, 43.75], [3.79, 5.41, 42.78], [0.43, 3.94, 41.99], [2.6, 5.42, 41.4], [1.57, 3.93, 40.53], [0.76, 5.42, 39.64], [3.04, 3.93, 39.12], [3.88, 5.42, 38.22], [0.21, 3.94, 37.31], [2.49, 5.42, 36.83], [1.6, 3.93, 35.92], [0.72, 5.41, 35.01], [3.0, 3.93, 34.53], [3.88, 5.42, 33.62], [0.21, 3.94, 32.72], [2.49, 5.42, 32.23], [1.6, 3.93, 31.32], [0.75, 5.42, 30.43], [2.99, 3.9, 29.88], [3.84, 5.44, 29.09], [0.3, 3.95, 28.21], [2.67, 5.48, 27.63], [1.64, 3.93, 27.03], [1.27, 5.29, 25.66], [3.29, 6.91, 43.75], [3.79, 8.39, 42.78], [0.43, 6.91, 41.99], [2.6, 8.39, 41.4], [1.57, 6.91, 40.53], [0.76, 8.4, 39.64], [3.04, 6.91, 39.12], [3.88, 8.39, 38.22], [0.21, 6.91, 37.31], [2.49, 8.39, 36.83], [1.6, 6.9, 35.92], [0.72, 8.39, 35.01], [3.0, 6.9, 34.53], [3.88, 8.39, 33.62], [0.21, 6.91, 32.72], [2.49, 8.39, 32.23], [1.6, 6.9, 31.32], [0.75, 8.39, 30.38], [3.04, 6.95, 29.9], [3.93, 8.38, 28.98], [0.33, 6.84, 28.11], [2.68, 8.37, 27.46], [1.52, 6.91, 26.66], [0.66, 8.4, 26.03], [3.29, 9.88, 43.75], [3.79, 11.36, 42.78], [0.43, 9.88, 41.99], [2.6, 11.37, 41.4], [1.57, 9.88, 40.53], [0.76, 11.37, 39.64], [3.04, 9.88, 39.12], [3.88, 11.37, 38.22], [0.21, 9.88, 37.31], [2.49, 11.37, 36.83], [1.6, 9.88, 35.92], [0.72, 11.36, 35.01], [3.0, 9.88, 34.53], [3.88, 11.37, 33.62], [0.21, 9.88, 32.72], [2.49, 11.37, 32.23], [1.6, 9.88, 31.32], [0.76, 11.37, 30.42], [3.03, 9.83, 29.89], [3.8, 11.37, 29.08], [0.32, 9.93, 28.16], [2.65, 11.36, 27.65], [1.54, 9.81, 26.81], [1.33, 11.35, 25.64], [3.29, 12.85, 43.75], [3.79, 14.34, 42.78], [0.43, 12.86, 41.99], [2.6, 14.34, 41.4], [1.57, 12.86, 40.53], [0.76, 14.34, 39.64], [3.04, 12.86, 39.12], [3.88, 14.34, 38.22], [0.21, 12.86, 37.31], [2.49, 14.34, 36.83], [1.6, 12.85, 35.92], [0.72, 14.34, 35.01], [3.0, 12.85, 34.53], [3.88, 14.34, 33.62], [0.21, 12.86, 32.72], [2.49, 14.34, 32.23], [1.6, 12.85, 31.32], [0.75, 14.35, 30.38], [3.03, 12.91, 29.89], [3.9, 14.37, 28.96], [0.3, 12.83, 28.12], [2.68, 14.35, 27.43], [1.54, 12.89, 26.81], [0.81, 14.27, 25.83], [3.29, 0.96, 43.75], [3.79, 2.44, 42.78], [0.43, 0.96, 41.99], [2.6, 2.45, 41.4], [1.57, 0.96, 40.53], [0.76, 2.45, 39.64], [3.04, 0.96, 39.12], [3.88, 2.44, 38.22], [0.21, 0.96, 37.31], [2.49, 2.45, 36.83], [1.6, 0.95, 35.92], [0.72, 2.44, 35.01], [3.0, 0.95, 34.53], [3.88, 2.44, 33.62], [0.21, 0.96, 32.72], [2.49, 2.45, 32.23], [1.6, 0.95, 31.32], [0.74, 2.43, 30.4], [3.02, 0.94, 29.86], [3.89, 2.4, 29.03], [0.32, 0.98, 28.06], [2.7, 2.41, 27.51], [1.53, 0.96, 26.54], [0.93, 2.66, 25.81]], "relaxed_positions_A": [[0.0, 14.38, 7.51], [4.55, 4.42, 6.65], [2.28, 3.75, 8.08], [2.28, 0.88, 8.21], [2.28, 14.86, 10.87], [2.28, 4.64, 10.78], [0.0, 3.74, 12.13], [0.0, 0.95, 12.13], [4.55, 0.02, 14.76], [4.55, 4.66, 14.76], [2.28, 3.74, 16.07], [2.28, 0.95, 16.07], [2.28, 0.02, 18.7], [2.28, 4.66, 18.7], [4.54, 3.73, 20.05], [0.03, 0.92, 20.05], [0.34, -0.02, 22.69], [3.89, 4.72, 22.6], [1.41, 3.82, 24.12], [2.63, 1.12, 23.83], [0.0, 6.94, 7.51], [4.55, 11.86, 6.65], [2.28, 11.19, 8.08], [2.28, 8.32, 8.21], [2.28, 7.42, 10.87], [2.28, 12.07, 10.78], [0.0, 11.17, 12.13], [0.0, 8.38, 12.13], [4.55, 7.46, 14.76], [4.55, 12.1, 14.76], [2.28, 11.17, 16.07], [2.28, 8.38, 16.07], [2.28, 7.46, 18.7], [2.28, 12.1, 18.7], [4.55, 11.18, 19.99], [0.03, 8.39, 20.01], [0.31, 7.35, 22.59], [4.22, 12.11, 22.61], [1.89, 11.0, 23.79], [2.62, 8.26, 23.95], [3.32, 3.95, 43.74], [3.82, 5.43, 42.77], [0.46, 3.95, 41.98], [2.63, 5.44, 41.39], [1.59, 3.95, 40.52], [0.78, 5.44, 39.63], [3.07, 3.95, 39.11], [3.91, 5.43, 38.21], [0.24, 3.95, 37.3], [2.52, 5.44, 36.82], [1.63, 3.95, 35.91], [0.75, 5.43, 35.0], [3.02, 3.94, 34.52], [3.91, 5.43, 33.61], [0.24, 3.95, 32.71], [2.52, 5.44, 32.22], [1.63, 3.95, 31.31], [0.75, 5.44, 30.45], [3.0, 3.93, 29.89], [3.86, 5.46, 29.08], [0.31, 3.97, 28.21], [2.67, 5.5, 27.62], [1.64, 3.94, 27.01], [1.27, 5.31, 25.66], [3.32, 6.92, 43.74], [3.82, 8.41, 42.77], [0.46, 6.93, 41.98], [2.63, 8.41, 41.39], [1.59, 6.93, 40.52], [0.78, 8.41, 39.63], [3.07, 6.93, 39.11], [3.91, 8.41, 38.21], [0.24, 6.93, 37.3], [2.52, 8.41, 36.82], [1.63, 6.92, 35.91], [0.75, 8.4, 35.0], [3.02, 6.92, 34.52], [3.91, 8.41, 33.61], [0.24, 6.93, 32.71], [2.52, 8.41, 32.22], [1.63, 6.92, 31.31], [0.76, 8.4, 30.41], [3.04, 6.96, 29.91], [3.97, 8.37, 28.94], [0.34, 6.86, 28.15], [2.68, 8.4, 27.49], [1.58, 6.93, 26.6], [0.61, 8.42, 26.11], [3.32, 9.9, 43.74], [3.82, 11.38, 42.77], [0.46, 9.9, 41.98], [2.63, 11.39, 41.39], [1.59, 9.9, 40.52], [0.78, 11.39, 39.63], [3.07, 9.9, 39.11], [3.91, 11.38, 38.21], [0.24, 9.9, 37.3], [2.52, 11.39, 36.82], [1.63, 9.89, 35.91], [0.75, 11.38, 35.0], [3.02, 9.89, 34.52], [3.91, 11.38, 33.61], [0.24, 9.9, 32.71], [2.52, 11.39, 32.22], [1.63, 9.89, 31.31], [0.76, 11.39, 30.45], [3.03, 9.85, 29.91], [3.8, 11.37, 29.09], [0.34, 9.95, 28.2], [2.65, 11.38, 27.66], [1.54, 9.82, 26.81], [1.31, 11.35, 25.65], [3.32, 12.87, 43.74], [3.82, 14.35, 42.77], [0.46, 12.88, 41.98], [2.63, 14.36, 41.39], [1.59, 12.87, 40.52], [0.78, 14.36, 39.63], [3.07, 12.87, 39.11], [3.91, 14.36, 38.21], [0.24, 12.88, 37.3], [2.52, 14.36, 36.82], [1.63, 12.87, 35.91], [0.75, 14.35, 35.0], [3.02, 12.87, 34.52], [3.91, 14.36, 33.61], [0.24, 12.88, 32.71], [2.52, 14.36, 32.22], [1.63, 12.87, 31.31], [0.76, 14.37, 30.4], [3.03, 12.93, 29.9], [3.93, 14.39, 28.94], [0.32, 12.84, 28.14], [2.69, 14.37, 27.44], [1.56, 12.89, 26.82], [0.8, 14.29, 25.87], [3.32, 0.97, 43.74], [3.82, 2.46, 42.77], [0.46, 0.98, 41.98], [2.63, 2.46, 41.39], [1.59, 0.98, 40.52], [0.78, 2.46, 39.63], [3.07, 0.98, 39.11], [3.91, 2.46, 38.21], [0.24, 0.98, 37.3], [2.52, 2.46, 36.82], [1.63, 0.97, 35.91], [0.75, 2.46, 35.0], [3.02, 0.97, 34.52], [3.91, 2.46, 33.61], [0.24, 0.98, 32.71], [2.52, 2.46, 32.22], [1.63, 0.97, 31.31], [0.75, 2.45, 30.43], [3.03, 0.95, 29.87], [3.91, 2.4, 29.01], [0.32, 0.99, 28.1], [2.7, 2.44, 27.52], [1.59, 0.96, 26.48], [0.95, 2.67, 25.81]], "largest_force_eV_per_A": 0.068}, "run_times": ["structure search with the learned potential PET-MAD and D3 (160 atoms): 211 s on 16 vCPUs (Intel Xeon).", "r²SCAN+rVV10 potentials and edges of a bulk crystal in our DFT code, 2 runs (4 to 6 atoms): 4 to 13 s each on 16 vCPUs (AMD EPYC).", "HSE06 band edges of a bulk crystal in our DFT code, 2 runs (4 to 6 atoms): 6 to 11 s each on 16 vCPUs (AMD EPYC).", "r²SCAN+rVV10 relaxation of a slab in our DFT code, 3 runs (40 to 160 atoms): 22 to 711 s each on 16 vCPUs (AMD EPYC, Intel Xeon).", "r²SCAN+rVV10 single point of a slab in our DFT code, 3 runs (40 to 160 atoms): 26 to 217 s each on 16 vCPUs (AMD EPYC, Intel Xeon)."]}